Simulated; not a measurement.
{"title": "Diffusion of P through NiSi, as an interstitial", "series": ["Light impurities in NiSi, between the sites", "P in silicides, between the sites"], "method": "Plane-wave PAW DFT in VASP 6.6.1, in a neutral periodic cell of the ideal crystal, of fixed size, with no spin–orbit coupling. The supercells have no spin, though PBEsol tested the guest's main structures for a moment. The learned potentials PET-MAD-S 1.6 and PET-OMat-S 1.0 proposed structures and shaped the optimiser's steps, and give none of the values. r²SCAN relaxed them with quicker settings: a coarse 2×2×2 k-mesh, a smearing of 0.2 eV, a cutoff of 400 eV, and softer PAW datasets, some with fewer semicore shells. Those also gave the guest's force constants, by central differences with the host held still. Its final energies are single points at 500 eV, with the recommended or harder datasets, on a 5×5×5 mesh in the coarse mesh's density (Harris's energy), extrapolated from a smearing of 0.1 eV to none. For those each structure was given any symmetry that it had within 0.1 Å, and stretched to those datasets' lattice, which was relaxed at 800 eV. r²SCAN+rVV10, PBEsol and RPBE gave single points at those structures on the coarse mesh, stretched to each one's own lattice (for r²SCAN+rVV10 only to first order, by the pressure), and take r²SCAN's correction for the mesh and its force constants. Each relaxed its own gases and elements.", "search": "Between them the potentials found 58 forms and tried 210 paths. r²SCAN's runs on those that could matter numbered 81 for single points, 3 for relaxations and 9 for searches for saddles. Each new saddle that converged was followed down to its ends. Twenty random cases were searched again, harder and from another seed but with the same potentials. They gave no path that was over 0.02 eV (1%) lower. The guest may push out a host atom that stays near, but the crystal has no other defect. In a real film, grain boundaries are often much faster than the lattice.", "definitions": "A migration barrier is the highest saddle of the lowest path found on which the guest can travel without end in those directions, over its lowest form. Directions are on the conventional cell's three axes. The diffusivity is a lone interstitial's, from harmonic transition-state theory for each hop found, summed over the crystal's network of them. It counts only the guest's own vibrations, and leaves out the host's, tunnelling, recrossing, expansion, melting and changes of phase. The theory fails where a barrier is under a few kT, and an error of 0.1 eV is 0.75 decades at 400 °C. The activation energy and D₀ are those of the tangent to ln D against 1/kT. The permeability is the interstitials' steady flux times a film's thickness, with 1 bar of each named gas on one side and no guest on the other. It assumes a dilute solution, surfaces in equilibrium with the gases, and that no compound of the guest forms, so under a reactive gas it's only a coefficient, to be scaled down to the guest's real activity. A relaxation volume is the defect's swelling of the crystal at a fixed shape: the rise in the cell's pressure times its volume, over the bulk modulus for an even scaling of the perfect crystal. A free crystal's can differ much where the crystal is anisotropic or its atoms shift under pressure, and a small one even in sign. The strain energy is roughly what the even swelling would release, and hasn't been taken off.", "known_errors": "We found no sound measurement for this sort of guest and host, so these values are unchecked. In tests, a still finer mesh moved barriers by up to 0.04 eV (3%) in eight cases, harder datasets at 600 eV by up to 0.01 eV (1%) in six, and a self-consistent density by as much in five. The fine mesh's own correction can be 0.2 eV (about 10%), so the path that the coarse one chose may not be quite the lowest. The cell's size wasn't tested. Relaxation volumes come from the coarse mesh, and were up to 12% off for five interstitials, and probably about 20% for copper's vacancy, though one doubtful test gave 50%. A hop that seemed to lie well under the highest had only one single point, which can miss its top.", "doubts": ["Some of these results are doubtful; see the notes after them."], "host": {"name": "NiSi", "structure": "MnP type", "space_group": "Pnma (62)", "r²SCAN lattice constants, Å": [5.109, 3.343, 5.572], "r²SCAN bulk modulus, under a uniform stretch with no relaxation, GPa": 191, "supercell": "96 sites, about 11 Å or more from their images", "formation energy, eV per atom": {"r²SCAN": -0.48, "r²SCAN+rVV10": -0.49, "PBEsol": -0.59, "RPBE": -0.47}, "r²SCAN mean Bader charges, e": {"Ni": -0.55, "Si": 0.55}}, "traps": "In r²SCAN, the Ni vacancy binds this guest by 1.95 eV. That vacancy isn't a plain one: with the guest a host atom takes another element's site. In r²SCAN, the Si vacancy binds this guest by 4.28 eV. With vacancies in equilibrium, r²SCAN has at most about 10^-19 of the guests as interstitials at 400 °C. So a measured diffusivity would be that much lower, unless the guest moves faster with vacancies, which wasn't calculated. Such traps lower the effective diffusivity, but not the steady permeation by interstitials.", "values": {"migration barrier along [0 1 0], eV": {"static": {"r²SCAN": 1.63, "r²SCAN+rVV10": 1.62, "PBEsol": 1.4, "RPBE": 1.45}, "with zero-point energies": {"r²SCAN": 1.62, "r²SCAN+rVV10": 1.61, "PBEsol": 1.39, "RPBE": 1.44}}, "migration barrier within the (0 0 1) plane, eV": {"static": {"r²SCAN": 1.85, "r²SCAN+rVV10": 1.88, "PBEsol": 1.78, "RPBE": 1.63}, "with zero-point energies": {"r²SCAN": 1.84, "r²SCAN+rVV10": 1.87, "PBEsol": 1.76, "RPBE": 1.62}}, "migration barrier in all three dimensions, eV": {"static": {"r²SCAN": 1.88, "r²SCAN+rVV10": 1.9, "PBEsol": 1.78, "RPBE": 1.64}, "with zero-point energies": {"r²SCAN": 1.87, "r²SCAN+rVV10": 1.89, "PBEsol": 1.76, "RPBE": 1.62}}, "agreement": "r²SCAN, r²SCAN+rVV10, PBEsol and RPBE put the lowest static barrier from 1.40 to 1.63 eV, a spread of 14% of r²SCAN's value.", "diffusivity in the fastest direction": {"direction, in r²SCAN at 400 °C": "along [0 1 0]", "log₁₀ D, with D in m²/s": {"100 °C": {"r²SCAN": -29.3, "r²SCAN+rVV10": -29.2, "PBEsol": -26.3, "RPBE": -26.9}, "400 °C": {"r²SCAN": -19.5, "r²SCAN+rVV10": -19.4, "PBEsol": -17.9, "RPBE": -18.1}, "800 °C": {"r²SCAN": -14.9, "r²SCAN+rVV10": -14.9, "PBEsol": -14.0, "RPBE": -14.0}}, "activation energy at 400 °C, eV": {"r²SCAN": 1.64, "r²SCAN+rVV10": 1.62, "PBEsol": 1.4, "RPBE": 1.47}, "log₁₀ D₀ at 400 °C, with D₀ in m²/s": {"r²SCAN": -7.3, "r²SCAN+rVV10": -7.3, "PBEsol": -7.4, "RPBE": -7.1}}, "diffusivity in the slowest direction": {"direction, in r²SCAN at 400 °C": "along [0 0 1]", "log₁₀ D, with D in m²/s": {"100 °C": {"r²SCAN": -31.7, "r²SCAN+rVV10": -32.0, "PBEsol": -30.5, "RPBE": -28.4}, "400 °C": {"r²SCAN": -20.5, "r²SCAN+rVV10": -20.6, "PBEsol": -19.9, "RPBE": -18.7}, "800 °C": {"r²SCAN": -15.4, "r²SCAN+rVV10": -15.5, "PBEsol": -15.1, "RPBE": -14.4}}, "activation energy at 400 °C, eV": {"r²SCAN": 1.86, "r²SCAN+rVV10": 1.88, "PBEsol": 1.75, "RPBE": 1.58}, "log₁₀ D₀ at 400 °C, with D₀ in m²/s": {"r²SCAN": -6.5, "r²SCAN+rVV10": -6.6, "PBEsol": -6.8, "RPBE": -6.9}}, "log₁₀ of the permeability in the fastest direction, in atoms m⁻¹ s⁻¹": {"under P₂": {"100 °C": {"r²SCAN": -29.7, "r²SCAN+rVV10": -27.5, "PBEsol": -22.1, "RPBE": -28.4}, "400 °C": {"r²SCAN": -8.9, "r²SCAN+rVV10": -7.7, "PBEsol": -4.7, "RPBE": -8.1}, "800 °C": {"r²SCAN": 0.9, "r²SCAN+rVV10": 1.7, "PBEsol": 3.5, "RPBE": 1.5}}, "under PH₃ and H₂": {"100 °C": {"r²SCAN": -36.0, "r²SCAN+rVV10": -33.9, "PBEsol": -29.8, "RPBE": -32.6}, "400 °C": {"r²SCAN": -9.9, "r²SCAN+rVV10": -8.8, "PBEsol": -6.5, "RPBE": -8.0}, "800 °C": {"r²SCAN": 2.4, "r²SCAN+rVV10": 3.1, "PBEsol": 4.4, "RPBE": 3.7}}}}, "the lowest form, in r²SCAN": {"form": "The guest is on a site of Si, 0.24 Å from its centre. An atom of Si (2.2 Å from the guest) stands on a site of Ni. An atom of Ni (3.9 Å from the guest) lies off the sites, or shares one.", "guest's nearest atoms' distances, Å": {"Ni": [2.19, 2.26, 2.27, 2.27, 2.55], "Si": [2.22, 2.53]}, "guest's Bader charge, e": -0.69, "guest's Bader volume, Å³": 14.9, "quanta of the guest's vibrations, meV": [35, 42, 50], "relaxation volume, Å³": 17.6, "strain energy of the fixed cell, eV": 0.16, "atoms around the guest (x y z from it, Å)": "Ni -1.67 -0.19 -1.40; Si 0.84 -1.81 0.97; Ni 0.91 1.54 1.38; Ni -1.60 1.44 0.72; Ni 0.86 -0.14 -2.10; Si 1.84 1.53 -0.82; Ni -1.55 -1.88 0.76; Si 1.98 -1.90 -1.16; Si -0.04 3.18 0.11; Si -0.77 1.51 -2.70; Si -2.55 -0.23 2.01; Si 2.56 0.12 2.05; Si -0.76 -1.89 -2.66; Si -0.78 1.48 2.93"}, "the highest saddle for travel along [0 1 0], in r²SCAN": {"on a hop in which": "an atom of Si moves 1.27 Å and the guest moves 1.16 Å", "form": "The guest lies 1.81 Å from the nearest site, which is one of Si.", "guest's nearest atoms' distances, Å": {"Si": [2.23, 2.25, 2.27, 2.32], "Ni": [2.23, 2.28, 2.32, 2.33, 2.35, 2.43]}, "guest's Bader charge, e": -1.36, "guest's Bader volume, Å³": 13.9, "quanta of the guest's vibrations, meV": [38, 44, 47], "relaxation volume, Å³": 16.1, "strain energy of the fixed cell, eV": 0.14, "atoms around the guest (x y z from it, Å)": "Si -2.21 0.05 0.24; Ni 1.64 0.09 -1.51; Si 0.16 -1.83 -1.31; Si 0.07 2.00 -1.07; Ni -0.89 -1.63 1.33; Si 0.84 0.06 2.17; Ni 1.62 -1.55 0.61; Ni -0.87 1.74 1.29; Ni -0.91 0.09 -2.16; Ni 1.65 1.67 0.63; Si 3.36 0.06 0.01"}, "the highest saddle for travel within the (0 0 1) plane, in r²SCAN": {"on a hop in which": "an atom of Ni moves 1.66 Å and the guest moves 1.36 Å", "form": "The guest lies 0.94 Å from the nearest site, which is one of Ni. Site with no atom of its own within 0.7 Å: Ni (0.9 Å from the guest). An atom of Ni (2.0 Å from the guest) lies off the sites, or shares one.", "guest's nearest atoms' distances, Å": {"Ni": [2.01, 2.31, 2.44, 2.48], "Si": [2.16, 2.17]}, "guest's Bader charge, e": -1.05, "guest's Bader volume, Å³": 15.2, "quanta of the guest's vibrations across the path, meV": [44, 51], "relaxation volume, Å³": 20.6, "strain energy of the fixed cell, eV": 0.22, "atoms around the guest (x y z from it, Å)": "Ni 0.53 1.93 0.23; Si 1.18 -1.05 -1.47; Si -1.78 -0.98 0.77; Ni 0.20 -0.83 2.15; Ni -2.20 0.88 -0.60; Ni 0.12 -2.48 0.04; Si 1.84 0.93 1.69; Si -0.73 0.94 -2.39; Ni 2.72 0.98 -0.64; Si -1.49 2.71 0.73; Si -0.76 -2.48 -2.21; Si 1.19 2.82 -1.54; Si 1.86 -2.45 1.54"}, "the highest saddle for travel in all three dimensions, in r²SCAN": {"on a hop in which": "an atom of Si moves 1.82 Å and the guest moves 1.67 Å", "form": "The guest lies 1.48 Å from the nearest site, which is one of Si. Site with no atom of its own within 0.7 Å: Si (1.5 Å from the guest). An atom of Si (2.2 Å from the guest) lies off the sites, or shares one.", "guest's nearest atoms' distances, Å": {"Si": [2.15, 2.22, 2.33, 2.49], "Ni": [2.16, 2.2, 2.32, 2.32, 2.76]}, "guest's Bader charge, e": -1.32, "guest's Bader volume, Å³": 14.6, "quanta of the guest's vibrations across the path, meV": [44, 49], "relaxation volume, Å³": 19.3, "strain energy of the fixed cell, eV": 0.19, "atoms around the guest (x y z from it, Å)": "Si 0.03 2.09 0.50; Ni 1.72 -0.45 1.23; Ni -0.94 -0.42 1.95; Si -2.12 -0.35 -0.56; Ni 1.69 1.30 -0.92; Ni -0.87 1.42 -1.63; Si 0.06 -2.23 0.65; Si 0.81 -0.39 -2.33; Ni -0.85 -2.08 -1.60; Ni 1.73 -2.03 -0.92; Si 3.39 -0.34 -0.31"}, "path": {"about": "These hops can be repeated without end, with any steps between forms that differ by under 0.35 Å, which are taken to have no barrier and aren't listed. Energies here are r²SCAN's with the quicker settings, which can be 0.1 eV or more off, over form A, which is the lowest. A form with no energy wasn't fully relaxed in DFT, and its shape may be a learned potential's. A is in none of these hops, so the barrier includes their forms' height over it, and reaching them from A may cost more.", "forms": {"A": {"energy, eV": 0.0, "form": "The guest is on a site of Si, 0.24 Å from its centre. An atom of Si (2.2 Å from the guest) stands on a site of Ni. An atom of Ni (3.9 Å from the guest) lies off the sites, or shares one.", "guest's nearest atoms' distances, Å": {"Ni": [2.19, 2.26, 2.27, 2.27, 2.55], "Si": [2.22, 2.53]}}, "B": {"energy, eV": null, "form": "The guest is on a site of Si, 0.33 Å from its centre. An atom of Si (2.2 Å from the guest) lies off the sites, or shares one.", "guest's nearest atoms' distances, Å": {"Ni": [2.15, 2.17, 2.4, 2.41, 2.63, 2.63], "Si": [2.22, 2.51, 2.51]}}, "C": {"energy, eV": null, "form": "The guest lies 0.78 Å from the nearest site, which is one of Si. Site with no atom of its own within 0.7 Å: Si (0.8 Å from the guest). An atom of Si (2.1 Å from the guest) lies off the sites, or shares one.", "guest's nearest atoms' distances, Å": {"Ni": [2.12, 2.15, 2.27, 2.33], "Si": [2.12, 2.3]}}, "D": {"energy, eV": null, "form": "The guest lies 1.87 Å from the nearest site, which is one of Si.", "guest's nearest atoms' distances, Å": {"Ni": [2.21, 2.33, 2.33, 2.35, 2.35, 2.4], "Si": [2.22, 2.27, 2.27, 2.29]}}}, "hops": [{"from": "B", "to": "C", "top, eV": null, "note": "No saddle was shown to join these forms. The path is a learned potential's or a straight one, which DFT checked only by single points."}, {"from": "C", "to": "D", "in which": "an atom of Si moves 1.27 Å and the guest moves 1.16 Å", "top, eV": 1.59}, {"from": "D", "to": "C", "in which": "an atom of Si moves 1.27 Å and the guest moves 1.16 Å", "top, eV": 1.59}, {"from": "C", "to": "B", "top, eV": null, "note": "No saddle was shown to join these forms. The path is a learned potential's or a straight one, which DFT checked only by single points."}]}, "notes_on_the_results": {"doubts": ["In the lowest interstitial at least one of the host's atoms has left its own site, which may take a high barrier. The values assume that such an atom stays near, though it may go off altogether and leave the guest with a vacancy. By the quicker settings, the guest in the undisturbed crystal lies about 1.6 eV higher, and would have a higher solution energy, a stronger binding to vacancies and perhaps a lower barrier, by up to that much.", "At a limiting saddle it's mostly the host's atoms that move, so its prefactor assumes a quantum of 20 meV for them."]}, "run_times": ["a perfect crystal, relaxed in r²SCAN in VASP, 4 runs (1 to 8 atoms): 64 to 976 s each on 32 vCPUs (AMD EPYC, Intel Xeon).", "a perfect crystal, relaxed in PBEsol in VASP, 3 runs (1 to 8 atoms): 35 to 882 s each on 32 vCPUs (AMD EPYC, Intel Xeon).", "a perfect crystal, relaxed in RPBE in VASP, 3 runs (1 to 8 atoms): 33 to 1,000 s each on 32 vCPUs (AMD EPYC, Intel Xeon).", "a perfect crystal, relaxed in r²SCAN+rVV10 in VASP, 3 runs (1 to 8 atoms): 77 to 1,468 s each on 32 vCPUs (AMD EPYC, Intel Xeon).", "a reference gas, relaxed in r²SCAN in VASP, with its vibrations, 3 runs (2 to 4 atoms): 186 to 377 s each on 16 vCPUs (AMD EPYC).", "a reference gas, relaxed in PBEsol in VASP, with its vibrations, 3 runs (2 to 4 atoms): 65 to 195 s each on 16 vCPUs (AMD EPYC, Intel Xeon).", "a reference gas, relaxed in RPBE in VASP, with its vibrations, 3 runs (2 to 4 atoms): 90 to 153 s each on 16 vCPUs (AMD EPYC).", "a reference gas, relaxed in r²SCAN+rVV10 in VASP, with its vibrations, 3 runs (2 to 4 atoms): 446 to 859 s each on 16 vCPUs (AMD EPYC).", "single points in r²SCAN and r²SCAN+rVV10 in VASP, with Bader charges by critic2, and r²SCAN's levels on the fine mesh, 10 runs (96 to 97 atoms): 2,762 to 5,034 s each on 32 vCPUs (AMD EPYC, Intel Xeon).", "a PBEsol single point in VASP, on the coarse mesh, 10 runs (96 to 97 atoms): 394 to 540 s each on 16 vCPUs (AMD EPYC, Intel Xeon).", "a RPBE single point in VASP, on the coarse mesh, 10 runs (96 to 97 atoms): 505 to 774 s each on 16 vCPUs (AMD EPYC, Intel Xeon).", "a search for forms and paths with the learned potential PET-MAD-S 1.6, which only proposes structures (97 atoms): 1,225 s on 8 vCPUs (Intel Xeon).", "a search for forms and paths with the learned potential PET-OMat-S 1.0, which only proposes structures (97 atoms): 817 s on 8 vCPUs (AMD EPYC).", "the choice of the next runs, with any further paths from the learned potential PET-MAD-S 1.6, 9 runs: 3 to 246 s each on 4 vCPUs (AMD EPYC, Intel Xeon).", "a r²SCAN single point in VASP, to screen a proposed structure, 81 runs (97 atoms): 375 to 1,330 s each on 16 vCPUs (AMD EPYC, Intel Xeon).", "a r²SCAN relaxation in VASP, with the guest's force constants, 3 runs (97 atoms): 1,358 to 1,858 s each on 32 vCPUs (AMD EPYC, Intel Xeon).", "a r²SCAN search for a saddle in VASP, with the guest's force constants and a descent to its ends, 9 runs (97 atoms): 3,817 to 8,548 s each on 32 vCPUs (AMD EPYC, Intel Xeon).", "PBEsol single points in VASP, with and without spin, 2 runs (97 atoms): 1,220 to 1,255 s each on 16 vCPUs (AMD EPYC, Intel Xeon)."]}